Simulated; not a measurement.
{"reaction": "Rh(EtCp)(chd) + H → Rh(cyclo[CH2CHCHCHCHCH])(EtCp) + H2", "what": "Abstraction in the gas: H takes H from C.", "abbreviations": {"EtCp": "ethylcyclopentadienyl, C7H9", "chd": "1,3-cyclohexadiene, C6H8"}, "about": "One reaction of two uncharged molecules in the gas. The first is a precursor for atomic layer or chemical vapour deposition, a fragment of one or the product of its earlier exchanges, and the other a co-reactant, etchant, by-product or radical that it may meet. Such reactions run where doses overlap, and are only analogues of those on a surface. The reaction was listed by rule, so the same pair may react faster in another way, and its molecules may never have been made. Each is taken as a monomer, though some, such as BH3 and many of Al's, dimerise. Formulas show which atoms are joined, and no multiple bonds.", "method": {"program": "PySCF 2.15.1, in Gaussian basis sets with density fitting. Elements beyond Kr have scalar-relativistic core potentials, and lighter ones no relativity.", "search": "The learned potential OrbMol-v2 searched each molecule's shapes, conformers and spins. It sought the path from random guesses with the bonds half made, and by drawing the free molecules together, and followed each saddle down on both sides. Isomers of one complex are taken to interconvert freely.", "structures": "The lowest few forms of each molecule and the lowest path's saddles were relaxed in ωB97X-D3(BJ), in def2-TZVP with def2-SVP on C and H. So were that path's intermediates, and the reactants' complex and the deepest one where the potential binds them by over 34 kJ/mol, in one whole spin. That functional also gave the harmonic vibrations (by finite differences), the dipoles, the Mayer bond orders and the Hirshfeld charges, whose free atoms are spherical, spin-restricted Hartree–Fock ones.", "energies": "Single points on those structures in def2-TZVPD, with no counterpoise correction. ωB97M-V is the main method, and each molecule has the spin that is lowest in it. Open shells are unrestricted, and so is a singlet saddle, pair's complex or molecule with a partly filled d shell, where ωB97X-D3(BJ) finds that lower. Those states were tested for stability only in that functional, from which the others start. The d⁰ molecules of Cr, Ru and Os were tested too, unless a doubt says otherwise, but are taken as open shells only where all four functionals prefer that by 8 kJ/mol or more, since exact exchange favours it. Other singlet molecules are restricted and untested. r²SCAN has no exact exchange, and usually puts barriers too low. Spin–orbit coupling is left out, but for the levels of free O, OH and halogen atoms, which are from separate first-order PBE0 runs in our DFT code.", "thermal_terms": "Ideal gases at 1 bar, of rigid rotors with unscaled harmonic vibrations, each in one conformer. The entropy of modes under about 100 cm⁻¹ is damped by Grimme's formula. All the methods share these terms.", "rates": "Transition-state theory from the free reactants over each saddle, with Eckart's tunnelling. That is in series with their meeting, as hard spheres 5 Å across, and with the products' parting, by detailed balance with such a meeting (or for a single product, with its falling apart at kT/h). They're forward rates, in the limit of high pressure, with any complex in a steady state. An error of 10 kJ/mol changes one eightfold at 300 °C. The shared entropies' error can be tenfold too, and isn't in the spread."}, "known_errors": ["Against measurements on small molecules, ωB97M-V missed three of our five marks. Its reaction enthalpies are off by 7 kJ/mol on average (8%) in 27 cases with no transition metal, which passed, and by 20 (24%) in 14 with one, which missed. Its 16 rates of abstraction are off threefold on average, which passed. Its 12 other rates are off twentyfold, and their changes between like cases by 106%, which missed. The worst are its only two of transition metals: Ti(NMe2)4 with NH3 is ten million times too slow, for no known reason, and Fe(CO)4 with H2, which changes spin, 20,000 times too fast. Its 20 activation energies are off by 7 kJ/mol (42%), which missed. In that order CCSD(T), which lacks that Ti case, is off by 6%, 16%, elevenfold, eightfold and 21%. Four more cases have no calculated rate. Nearly all the rates are of silanes and germanes, and none is of Mo, W, Ru, Rh or Ir, nor of an exchange between centres, a silylation, an addition to an oxo or a transfer of O.", "In 47 random cases with a rate, most of them small, a separate search from other random starts gave one over ten times higher in 1 (2%), by 300,000 times, and over ten times lower in 2.", "DFT refines only the potential's lowest saddle for a stage, unless that fails. "], "molecules": {"Rh(EtCp)(chd)": {"spin": "singlet", "reacting_bonds": ["C–H 1.11 Å, order 0.94"], "charges_e": ["Rh +0.33", "C -0.08"], "dipole_D": 0.2, "symmetry_number": 1}, "H": {"spin": "doublet", "dipole_D": 0.0, "symmetry_number": 1}, "Rh(cyclo[CH2CHCHCHCHCH])(EtCp)": {"spin": "doublet", "charges_e": ["Rh +0.30"], "dipole_D": 0.47, "symmetry_number": 1}, "H2": {"spin": "singlet", "reacting_bonds": ["H–H 0.76 Å, order 1.00"], "dipole_D": 0.0, "symmetry_number": 2}}, "reaction_enthalpy_at_298_K_kJ_mol": {"ωB97M-V": -94.1, "PW6B95-D3(BJ)": -99.2, "PBE0-D3(BJ)": -81.0, "r²SCAN-D4": -96.6, "range": "18.2 kJ/mol, 20% of their mean size", "signs": "agree"}, "of_which_zero_point_kJ_mol": -8.9, "reaction_entropy_at_298_K_J_mol_K": 27.9, "ωB97M-V_reaction_free_energy_at_1_bar_kJ_mol": {"100 °C": -104.4, "200 °C": -107.3, "300 °C": -110.2, "400 °C": -113.1}, "paths": [{"whole_spin": "doublet", "tries": 224, "path": "The lowest found. A lower one may exist.", "stages": [{"saddle_between": "the reactants' complex and the products' complex, by descents on the potential, whose saddle is like this one", "imaginary_mode_cm-1": "1227i", "enthalpy_over_the_free_reactants_at_298_K_kJ_mol": {"ωB97M-V": 11.1, "PW6B95-D3(BJ)": -0.8, "PBE0-D3(BJ)": -4.5, "r²SCAN-D4": -22.6, "range": "33.7 kJ/mol, 346% of their mean size", "signs": "differ"}, "of_which_zero_point_kJ_mol": -6.6, "entropy_at_298_K_J_mol_K": -97.6, "parting": ["C–H 1.25 Å, order 0.60"], "forming": ["H–H 1.05 Å, order 0.36"], "charge_on_the_first_reactants_atoms_e": 0.05, "spin_on_them": 0.48, "structure_Å": "Rh 0.00 0.00 0.00; C -2.55 -1.95 2.05; H -3.02 -2.91 2.31; H -3.13 -1.15 2.54; H -2.64 -1.81 0.96; C -1.08 -1.92 2.47; H -0.55 -2.78 2.03; H -1.01 -2.04 3.57; C -0.36 -0.66 2.07; C 1.06 -0.54 1.84; H 1.78 -1.36 1.90; C 1.38 0.84 1.61; H 2.37 1.24 1.42; C 0.16 1.56 1.61; H 0.05 2.63 1.45; C -0.91 0.64 1.90; H -1.96 0.90 1.98; C 0.77 -0.47 -1.89; H 1.84 -0.36 -2.10; C -0.13 0.64 -1.99; H 0.21 1.63 -2.29; C -1.46 0.36 -1.51; H -2.12 1.22 -1.39; C -2.12 -0.94 -1.86; H -2.47 -0.87 -3.06; H -3.09 -1.06 -1.35; C -1.18 -2.13 -1.73; H -1.56 -2.84 -0.98; H -1.12 -2.69 -2.68; C 0.19 -1.65 -1.31; H 0.90 -2.44 -1.02; H -2.68 -0.90 -4.09"}], "lowest_complexes_found": [{"what": "the reactants' complex", "enthalpy_over_the_free_reactants_at_298_K_kJ_mol": {"ωB97M-V": -116.3, "PW6B95-D3(BJ)": -107.9, "PBE0-D3(BJ)": -107.8, "r²SCAN-D4": -121.1, "range": "13.3 kJ/mol, 12% of their mean size", "signs": "agree"}, "entropy_at_298_K_J_mol_K": -91.3, "parting": ["C–H 1.10 Å, order 0.92"], "forming": ["H–H 2.21 Å, order 0.00"], "other_bonds_between_the_two": ["Rh–H 1.56 Å, order 0.87"], "charge_on_the_first_reactants_atoms_e": 0.1, "spin_on_them": 0.98}]}], "rates": {"°C": [100, 200, 300, 400], "log10_rate_constant_cm3_per_molecule_and_s": {"ωB97M-V": [-12.7, -12.3, -12.0, -11.8], "PW6B95-D3(BJ)": [-11.3, -11.1, -11.0, -10.9], "PBE0-D3(BJ)": [-10.9, -10.8, -10.8, -10.7], "r²SCAN-D4": [-8.8, -9.0, -9.2, -9.4], "range": [3.9, 3.3, 2.8, 2.4]}, "ωB97M-V_log10_chance_per_collision": [-4.0, -3.7, -3.5, -3.3], "ωB97M-V_limited_at_300_°C_by": "a saddle", "ωB97M-V_tunnelling_factor_at_the_highest_saddle": [2.4, 1.7, 1.5, 1.3]}, "run_times": ["search over shapes, conformers and spins, with the learned potential OrbMol-v2, 2 runs (30 to 31 atoms): 227 to 333 s each on 16 vCPUs (AMD EPYC).", "ωB97X-D3(BJ) relaxations and vibrations, and single points in four functionals, in PySCF, 2 runs (30 to 31 atoms): 4,658 to 6,337 s each on 16 vCPUs (AMD EPYC).", "ωB97X-D3(BJ) relaxations and vibrations, and single points in four functionals, in PySCF, 2 runs (1 to 2 atoms): 3 to 8 s each on 4 vCPUs (AMD EPYC).", "search over shapes, conformers and spins, with the learned potential OrbMol-v2 (2 atoms): 12 s on 4 vCPUs (Intel Xeon).", "search for a reaction's path, with the learned potential OrbMol-v2, 2 runs (32 atoms): 1,052 to 2,008 s each on 16 vCPUs (AMD EPYC, Intel Xeon).", "ωB97X-D3(BJ) saddle search and vibrations, and single points in four functionals, in PySCF (32 atoms): 4,725 s on 16 vCPUs (AMD EPYC).", "ωB97X-D3(BJ) relaxation of a complex, its vibrations, and single points in four functionals, in PySCF (32 atoms): 6,655 s on 16 vCPUs (Intel Xeon)."]}